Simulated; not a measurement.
{"series": "Ordered monolayers: R = 1H,1H,2H,2H-perfluorohexyl; bare Mo(110); 2.38 molecules per nm²", "what_changes": "the head", "about": "These values are gathered from the members' own records, and the series may have further members that aren't given here. A pair of members is compared in the methods that have both. The methods disagree on it if two put it in opposite orders, each by more than any stated margin, and it's otherwise too close to tell if one is within that margin. Signs are counted likewise. A percentage is null where the mean size is within the margin. Agreement between methods doesn't show that they're right.", "quantities": [{"quantity": "the energy of the equation, per molecule, in eV", "methods_and_checks": ["Plane-wave PAW DFT in VASP 6.6.1, at 0 K with no vibrations. rev-vdW-DF2 relaxed the structures, and r²SCAN+rVV10, optB88-vdW and BEEF-vdW are single points on those. These calculations missed our marks against measured monolayers, as their changes of work function are off by 69 to 87%, mostly too negative, and their energies are unchecked. A second, harder search of 55 random layers found a packing over 0.1 eV lower for 3 of them, by up to 0.3 eV (16%). It moved their changes of work function, which depend strongly on the packing, by about 0.14 eV (12%) on average, and by up to 1.6 eV."], "members": [{"member": "R–COOH → RCOO* + ½ H₂", "note": "A carboxylate has bent over, and binds through its carbon too, with two single C–O bonds. Its dipole is unlike the upright form's.", "rev-vdW-DF2": -2.78, "r²SCAN+rVV10": -2.97, "optB88-vdW": -3.05, "BEEF-vdW": -2.3}, {"member": "R–PO(OH)₂ → RPO₃H* + ½ H₂", "rev-vdW-DF2": -3.11, "r²SCAN+rVV10": -3.41, "optB88-vdW": -3.46, "BEEF-vdW": -2.73}, {"member": "R–SH → RS* + ½ H₂", "rev-vdW-DF2": -2.9, "r²SCAN+rVV10": -3.18, "optB88-vdW": -3.08, "BEEF-vdW": -2.62}], "agreement": {"margin": 0.1, "all methods": {"on_each_member's_sign": {"agree": 3, "disagree": 0}, "on_each_pair's_order": {"agree": 2, "disagree": 0, "too_close_to_tell": 1}}, "r²SCAN+rVV10 against rev-vdW-DF2": {"on_each_member's_sign": {"agree": 3, "disagree": 0}, "on_each_pair's_order": {"agree": 3, "disagree": 0}, "mean_difference": -0.257, "mean_absolute_difference_as_percent_of_the_mean_size": 8.8, "mean_absolute_difference_in_changes_between_members_as_percent_of_their_mean_size": 33.3}, "optB88-vdW against rev-vdW-DF2": {"on_each_member's_sign": {"agree": 3, "disagree": 0}, "on_each_pair's_order": {"agree": 2, "disagree": 0, "too_close_to_tell": 1}, "mean_difference": -0.267, "mean_absolute_difference_as_percent_of_the_mean_size": 9.1, "mean_absolute_difference_in_changes_between_members_as_percent_of_their_mean_size": 51.5}, "BEEF-vdW against rev-vdW-DF2": {"on_each_member's_sign": {"agree": 3, "disagree": 0}, "on_each_pair's_order": {"agree": 3, "disagree": 0}, "mean_difference": 0.38, "mean_absolute_difference_as_percent_of_the_mean_size": 13.0, "mean_absolute_difference_in_changes_between_members_as_percent_of_their_mean_size": 60.6}}}, {"quantity": "the change of work function, in eV", "methods_and_checks": ["Plane-wave PAW DFT in VASP 6.6.1, at 0 K with no vibrations. rev-vdW-DF2 relaxed the structures, and r²SCAN+rVV10, optB88-vdW and BEEF-vdW are single points on those. These calculations missed our marks against measured monolayers, as their changes of work function are off by 69 to 87%, mostly too negative, and their energies are unchecked. A second, harder search of 55 random layers found a packing over 0.1 eV lower for 3 of them, by up to 0.3 eV (16%). It moved their changes of work function, which depend strongly on the packing, by about 0.14 eV (12%) on average, and by up to 1.6 eV."], "members": [{"member": "R–COOH → RCOO* + ½ H₂", "note": "A carboxylate has bent over, and binds through its carbon too, with two single C–O bonds. Its dipole is unlike the upright form's.", "rev-vdW-DF2": 0.43, "r²SCAN+rVV10": 0.37, "optB88-vdW": 0.47, "BEEF-vdW": 0.56}, {"member": "R–PO(OH)₂ → RPO₃H* + ½ H₂", "rev-vdW-DF2": -0.02, "r²SCAN+rVV10": -0.07, "optB88-vdW": 0.0, "BEEF-vdW": 0.1}, {"member": "R–SH → RS* + ½ H₂", "rev-vdW-DF2": -0.79, "r²SCAN+rVV10": -0.86, "optB88-vdW": -0.76, "BEEF-vdW": -0.66}], "agreement": {"margin": 0.3, "all methods": {"on_each_member's_sign": {"agree": 2, "disagree": 0, "too_close_to_tell": 1}, "on_each_pair's_order": {"agree": 3, "disagree": 0}}, "r²SCAN+rVV10 against rev-vdW-DF2": {"on_each_member's_sign": {"agree": 2, "disagree": 0, "too_close_to_tell": 1}, "on_each_pair's_order": {"agree": 3, "disagree": 0}, "mean_difference": -0.06, "mean_absolute_difference_as_percent_of_the_mean_size": 14.5, "mean_absolute_difference_in_changes_between_members_as_percent_of_their_mean_size": 1.6}, "optB88-vdW against rev-vdW-DF2": {"on_each_member's_sign": {"agree": 2, "disagree": 0, "too_close_to_tell": 1}, "on_each_pair's_order": {"agree": 3, "disagree": 0}, "mean_difference": 0.03, "mean_absolute_difference_as_percent_of_the_mean_size": 7.3, "mean_absolute_difference_in_changes_between_members_as_percent_of_their_mean_size": 1.6}, "BEEF-vdW against rev-vdW-DF2": {"on_each_member's_sign": {"agree": 2, "disagree": 0, "too_close_to_tell": 1}, "on_each_pair's_order": {"agree": 3, "disagree": 0}, "mean_difference": 0.127, "mean_absolute_difference_as_percent_of_the_mean_size": 30.6, "mean_absolute_difference_in_changes_between_members_as_percent_of_their_mean_size": 0.8}}}]}